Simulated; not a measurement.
{"material": "P-3m1 MgI₂(0001) on F-43m AlAs(111)A", "family": "junctions of semiconductors and insulators", "design": {"substrate": "AlAs", "film": "MgI2", "fit": 1}, "method": "One abrupt interface between two stoichiometric slabs in vacuum, at 0 K, with the film strained to the substrate. Each crystal was relaxed beforehand in r²SCAN+rVV10 in VASP. The learned potential PET-MAD ranked its faces and endings, and with D3 chose the arrangement, and but for a ferromagnet set the film's thinning and inner displacements and each slab's far face, which DFT holds as they are. r²SCAN+rVV10 in our DFT code (PAW, 480 eV, dipole correction) relaxed up to 6 Å on each side of the interface, and the same atoms of each slab alone, for up to three pairs of endings. The values are those of the pair with the highest work of separation less what its two cuts cost in the potential. Band edges are those of the unstrained bulk crystals in HSE06, plus any spin–orbit shift from r²SCAN in VASP, lined up by the atoms' potentials in each slab's middle, and followed to the interface along any field there.", "check_against_measurements": {"summary": "The valence offsets were compared with published measurements on 103 pairs, whatever face was measured, and the conduction offsets on 40, many of them derived from measured gaps. They were 0.91 and 0.93 eV off (root mean square). Half of the valence offsets were within 0.38 eV, but 19 missed by over 1 eV, and the worst by 3.9 eV. Sorted afterwards, those with a face that is said to be made neutral by a partly filled plane, or with a warning of a field, did no better than predicting no change, and those with a gap of over 6 eV were about 1.2 eV off. The work and the dipole are unchecked. About a fifth of the library was added after this comparison: most of its magnets, ordered alloys and semimetals, every crystal of over 24 atoms, and those with Pr, Nd or a noble gas.", "properties": {"valence offset": {"bar": "missed, with a mean error in a change of 0.92 eV, against a bar of 0.35 and 1.76 for predicting no change", "least_change_taken_as_resolved": "0.95 eV"}, "conduction offset": {"bar": "missed, with a mean error in a change of 0.70 eV, against a bar of 0.35 and 1.42 for predicting no change", "least_change_taken_as_resolved": "0.95 eV"}}}, "known_limit": "Where a line on other endings gives only their values, their warnings weren't printed. Such an ending may have a field, charge in its bands, next to no gap or rearranged atoms, as about half of those in a test of junctions did. Our DFT code often warns that a k-mesh, which is shifted off Γ, lacks the crystal's symmetry. For 107 bulk crystals with that warning, the HSE06 gaps were within 0.1 eV of VASP's. Its effect on the slabs is untested.", "warnings": ["AlAs's bare levels, and so the dipole, are those of its partly filled plane, and may be far from a real surface's.", "Nothing tests whether the two crystals would react, or whether this interface could be grown. Other faces, endings or oxygen contents can give very different values."], "substrate": {"formula": "AlAs", "space_group": "F-43m", "lattice_lengths_A": [5.667, 5.667, 5.667], "face": "(111)A", "cells_in_the_ending": 4, "outer_planes_before_relaxing": "Al₃, As₄ at 0.8 Å", "hse06_gap_eV": 1.98, "spin_orbit_coupling_included": true, "bare_ionisation_energy_eV": 5.02, "bare_electron_affinity_eV": 3.04}, "film": {"formula": "MgI2", "space_group": "P-3m1", "lattice_lengths_A": [4.155, 4.155, 6.869], "face": "(0001)", "cells_in_the_ending": 1, "outer_planes_before_relaxing": "I, Mg at 1.7 Å", "hse06_gap_eV": 4.14, "spin_orbit_coupling_included": true, "bare_ionisation_energy_eV": 6.54, "bare_electron_affinity_eV": 2.4}, "fit": "4 cells of MgI₂(0001) on 4 of AlAs(111)A, with [2-1-10] along [10-1], in 55.6 Å² and 92 atoms; the film is strained by −3.6% and −3.6% in the plane and +2.1% along its normal", "values": {"valence_offset_eV": -2.22, "conduction_offset_eV": -0.06, "work_of_separation_J_per_m2": 0.29, "shortest_distance_across_A": 3.36, "interface_dipole_eV": -0.7, "alignment": "between types I and II, as the two conduction edges are nearly level"}, "standard_errors": {}, "definitions": {"valence_offset_eV": "The film's valence edge less the substrate's.", "conduction_offset_eV": "The film's conduction edge less the substrate's.", "work_of_separation_J_per_m2": "The energy to part the interface into two relaxed slabs, with the film still strained.", "shortest_distance_across_A": "The shortest distance between an atom of the substrate and one of the film.", "interface_dipole_eV": "How far joining raises the film's levels against the substrate's, from where a common vacuum level puts them."}, "search": ["the learned potential PET-MAD, with D3's dispersion, relaxed 32 placings of 2 pairs of endings, and has a work of separation of 0.31 J/m² for this one", "AlAs(111)A is made neutral by a partly filled outer plane, and ends, before relaxing and in 4 cells of its face, in Al₃, As₄ at 0.8 Å", "MgI₂ ends, before relaxing and in one cell of its face, in I, Mg at 1.7 Å"], "other_endings": ["in the same DFT with AlAs ending in As, Al₄ at 2.5 Å, which ranks 0.37 J/m² behind: valence offset −0.65 eV, conduction offset +1.51 eV, dipole −0.16 eV and work of separation 0.09 J/m²"], "bonding": "shortest distance across 3.36 Å (I–Al, the film's atom first); contacts within 1.17 times their covalent radii and 0.7 Å of both atoms' shortest: none", "structure": {"cell_A": [[8.015, 0.0, 0.0], [4.007, 6.941, 0.0], [0.0, 0.0, 56.0]], "symbols": "Al As As As As Al Al Al Al As As As As Al Al Al Al As As As As Al Al Al Al As As As As Al Al Al Al As As As As Al Al Al Al As As As As Al Al Al Al As As As As Al Al Al I Mg I I Mg I I Mg I I Mg I I Mg I I Mg I I Mg I I Mg I I Mg I I Mg I I Mg I I Mg I", "substrate_atoms": 56, "positions_from_the_learned_potential_A": [[8.01, 4.64, 7.35], [4.01, 2.32, 8.12], [6.1, 5.73, 8.35], [8.01, 2.43, 8.35], [9.92, 5.73, 8.35], [8.01, 0.01, 8.85], [2.15, 3.39, 9.24], [4.01, 0.18, 9.24], [5.86, 3.38, 9.24], [6.01, 3.47, 11.66], [4.01, 0.01, 11.66], [2.01, 3.47, 11.66], [0.0, 0.0, 11.43], [2.0, 1.16, 12.41], [4.01, 4.63, 12.41], [6.01, 1.16, 12.41], [8.01, 4.63, 12.41], [8.01, 4.63, 14.87], [6.01, 1.16, 14.87], [4.01, 4.63, 14.87], [2.0, 1.16, 14.87], [4.01, 2.31, 15.68], [6.01, 5.78, 15.68], [8.01, 2.31, 15.68], [10.02, 5.78, 15.68], [10.02, 5.78, 18.14], [8.01, 2.31, 18.14], [6.01, 5.78, 18.14], [4.01, 2.31, 18.14], [6.01, 3.47, 18.96], [4.01, 0.0, 18.96], [2.0, 3.47, 18.96], [8.01, 0.0, 18.96], [0.0, 0.0, 21.41], [2.0, 3.47, 21.41], [4.01, 0.0, 21.41], [6.01, 3.47, 21.41], [8.01, 4.63, 22.23], [6.01, 1.16, 22.23], [4.01, 4.63, 22.23], [2.0, 1.16, 22.23], [2.0, 1.15, 24.67], [4.01, 4.63, 24.67], [6.02, 1.15, 24.67], [8.01, 4.63, 24.67], [10.02, 5.78, 25.54], [8.02, 2.31, 25.54], [6.01, 5.78, 25.55], [4.01, 2.31, 25.43], [4.01, 2.31, 27.92], [5.79, 5.91, 28.0], [8.02, 2.05, 27.99], [10.24, 5.9, 27.99], [9.88, 3.54, 28.13], [8.02, 6.77, 28.13], [6.16, 3.55, 28.13], [8.02, 2.3, 48.65], [8.02, 4.62, 46.94], [2.01, 3.46, 45.23], [8.03, 2.31, 41.7], [8.03, 4.62, 39.99], [2.01, 3.46, 38.27], [8.02, 2.31, 34.78], [8.02, 4.62, 33.11], [2.0, 3.47, 31.37], [4.02, 2.3, 48.65], [4.01, 4.62, 46.94], [6.02, 3.46, 45.23], [4.02, 2.31, 41.7], [4.02, 4.62, 39.99], [6.02, 3.46, 38.27], [4.01, 2.31, 34.73], [4.01, 4.67, 33.08], [6.02, 3.47, 31.37], [10.03, 5.77, 48.65], [6.02, 1.14, 46.94], [4.02, 6.93, 45.23], [10.03, 5.78, 41.7], [6.02, 1.15, 39.99], [4.02, 6.93, 38.27], [10.02, 5.78, 34.78], [6.05, 1.13, 33.08], [4.01, 6.94, 31.36], [6.02, 5.77, 48.65], [2.01, 1.14, 46.94], [8.02, 6.93, 45.23], [6.02, 5.78, 41.7], [2.01, 1.15, 39.99], [8.03, 6.93, 38.27], [6.02, 5.78, 34.78], [1.97, 1.13, 33.08], [8.02, 6.93, 31.37]], "relaxed_positions_A": [[8.01, 4.64, 7.35], [4.01, 2.32, 8.12], [6.1, 5.73, 8.35], [8.01, 2.43, 8.35], [9.92, 5.73, 8.35], [8.01, 0.01, 8.85], [2.15, 3.39, 9.24], [4.01, 0.18, 9.24], [5.86, 3.38, 9.24], [6.01, 3.47, 11.66], [4.01, 0.01, 11.66], [2.01, 3.47, 11.66], [0.0, 0.0, 11.43], [2.0, 1.16, 12.41], [4.01, 4.63, 12.41], [6.01, 1.16, 12.41], [8.01, 4.63, 12.41], [8.01, 4.63, 14.87], [6.01, 1.16, 14.87], [4.01, 4.63, 14.87], [2.0, 1.16, 14.87], [4.01, 2.31, 15.68], [6.01, 5.78, 15.68], [8.01, 2.31, 15.68], [10.02, 5.78, 15.68], [10.02, 5.78, 18.14], [8.01, 2.31, 18.14], [6.01, 5.78, 18.14], [4.01, 2.31, 18.14], [6.01, 3.47, 18.96], [4.01, 0.0, 18.96], [2.0, 3.47, 18.96], [8.01, 0.0, 18.96], [0.0, 0.0, 21.41], [2.0, 3.47, 21.41], [4.01, 0.0, 21.41], [6.01, 3.47, 21.41], [8.01, 4.63, 22.23], [6.01, 1.16, 22.23], [4.01, 4.63, 22.23], [2.0, 1.16, 22.23], [2.0, 1.15, 24.67], [4.01, 4.64, 24.67], [6.02, 1.15, 24.67], [8.02, 4.63, 24.69], [10.04, 5.79, 25.55], [8.02, 2.31, 25.54], [6.01, 5.79, 25.55], [4.01, 2.31, 25.45], [4.01, 2.31, 27.95], [5.79, 5.91, 28.01], [8.02, 2.06, 28.01], [10.28, 5.93, 28.01], [9.88, 3.57, 28.09], [8.03, 6.76, 28.09], [6.16, 3.55, 28.09], [8.02, 2.3, 48.82], [8.02, 4.62, 47.11], [2.01, 3.46, 45.4], [8.02, 2.31, 41.87], [8.02, 4.62, 40.16], [2.01, 3.47, 38.44], [8.02, 2.31, 34.88], [8.02, 4.62, 33.17], [2.01, 3.47, 31.45], [4.01, 2.3, 48.82], [4.01, 4.62, 47.11], [6.02, 3.46, 45.4], [4.01, 2.31, 41.87], [4.01, 4.62, 40.16], [6.02, 3.47, 38.44], [4.01, 2.31, 34.84], [4.01, 4.66, 33.15], [6.02, 3.47, 31.45], [10.02, 5.77, 48.82], [6.01, 1.15, 47.11], [4.01, 6.93, 45.4], [10.03, 5.78, 41.87], [6.02, 1.15, 40.16], [4.01, 6.94, 38.44], [10.02, 5.78, 34.88], [6.05, 1.14, 33.15], [4.01, 6.94, 31.43], [6.02, 5.77, 48.82], [2.01, 1.15, 47.11], [8.02, 6.93, 45.4], [6.02, 5.78, 41.87], [2.01, 1.15, 40.16], [8.02, 6.94, 38.44], [6.02, 5.78, 34.88], [1.98, 1.14, 33.15], [8.02, 6.94, 31.45]], "largest_force_eV_per_A": 0.017}, "run_times": ["structure search with the learned potential PET-MAD and D3 (92 atoms): 238 s on 16 vCPUs (AMD EPYC).", "r²SCAN+rVV10 potentials and edges of a bulk crystal in our DFT code, 2 runs (2 to 3 atoms): 4 to 5 s each on 16 vCPUs (AMD EPYC).", "HSE06 band edges of a bulk crystal in our DFT code, 2 runs (2 to 3 atoms): 6 s each on 16 vCPUs (AMD EPYC).", "r²SCAN+rVV10 relaxation of a slab in our DFT code, 5 runs (36 to 92 atoms): 25 to 144 s each on 16 vCPUs (AMD EPYC).", "r²SCAN+rVV10 single point of a slab in our DFT code, 5 runs (36 to 92 atoms): 22 to 172 s each on 16 vCPUs (AMD EPYC, Intel Xeon)."]}